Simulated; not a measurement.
{"formula": "Gd2MnN3", "space_group": "Immm", "property": "magnetic ground state among collinear orders", "method": {"name": "r²SCAN", "program": "dft", "known_error": "On insulators without a U in our tests, it told rightly whether a magnet has a net moment or is an antiferromagnet in 124 of 135, missed measured ordered moments by 0.4 μB on average, and gave an order to 9 of 22 that really have none. Its competing phases and elements may have used any of our builds. Put on one zero, their energies agreed within 0.13 meV per atom in nine of ten, but about one magnetic run in fifty ended in another state."}, "notes": ["The moments are spins alone, and a site's is that within a sphere whose radius is about 0.4 of its atom's shortest bond."], "caution": "Some of these results are doubtful; see the notes after them.", "values": {"magnetic_order": "antiferromagnetic", "kind_of_order_is_decided_in_this_method": true, "net_moment_μB_per_formula_unit": 0.0, "site_moments_μB": {"Gd": [6.86, -6.86], "Mn": [2.78, -2.78]}, "list_of_orders": [{"order": "the ground state's order (spins opposed in all of the Mn–Mn pairs at 3.42 Å, all at 3.74 Å, half of the Gd–Mn pairs at 3.15 Å and all at 4.35 Å)", "energy_meV_per_magnetic_atom": -77}, {"order": "spins opposed in all of the Mn–Mn pairs at 3.42 Å, all at 3.74 Å, half of the Gd–Mn pairs at 3.15 Å and none at 4.35 Å", "energy_meV_per_magnetic_atom": -71}, {"order": "spins opposed in none of the Mn–Mn pairs at 3.42 Å, all at 3.74 Å, half of the Gd–Mn pairs at 3.15 Å and all at 4.35 Å", "energy_meV_per_magnetic_atom": -64}, {"order": "Gd opposed to Mn (spins opposed in none of the Mn–Mn pairs at 3.42 Å, none at 3.74 Å, all of the Gd–Mn pairs at 3.15 Å and all at 4.35 Å)", "energy_meV_per_magnetic_atom": -25}, {"order": "parallel spins", "energy_meV_per_magnetic_atom": 0}]}, "structure": {"cell": {"a": 3.384, "b": 3.775, "c": 12.484}, "sites": [["Gd", "4i", 0, 0, 0.349], ["Mn", "2a", 0, 0, 0], ["N", "2d", 0.5, 0, 0.5], ["N", "4i", 0, 0, 0.1611]], "relaxed_in": "r²SCAN", "starting_structure": "a guess, made by putting other elements into another crystal's structure, and relaxing or resizing it with learned potentials"}, "ground_state": {"method": "r²SCAN", "program": "dft", "energy_above_hull_meV_per_atom": 0}, "notes_on_the_results": {"notes": ["By their coarse meshes of k-points, the list's energies can be several meV off.", "Mn spins are opposed in all of the Mn–Mn pairs at 3.38 Å and in all at 3.78 Å. Gd spins are opposed in all of the Gd–Gd pairs at 3.38 Å and in half at 3.54 Å. The pairs of Mn spins that N bridges at over 140° are Mn–N–Mn at 3.78 Å (180°), all opposed.", "This is the lowest state found from 17 collinear starts. The list's distances and energies, per Gd or Mn atom, are from rougher runs with fewer k-points, on the structure relaxed from parallel spins. With the two compared states relaxed and with the full k-points, this state lies 83 meV per Gd or Mn atom below parallel spins. The list leaves out further states, from −50 up.", "Calculated moments can open a gap as narrow as this crystal's in one that is really a metal, as r²SCAN's do in TaSe₂, though a real gap may also be wider."]}}